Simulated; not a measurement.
{"formula": "Bi10O12(SeO4)3", "space_group": "C2", "property": "surface energy and band edges", "of": {"face": "(3 1 1)", "terminations": ["O, with BiO at 0.18 Å, Bi at 1.01 Å, 5 O at 1.26 Å, Se (out of OSe) at 1.43 Å and Bi at 1.57 Å beneath it as cut", "O (out of OSe), with Bi2O at 1.02 Å and 2 O at 1.59 Å beneath it as cut"]}, "method": {"name": "r²SCAN on a slab", "program": "dft"}, "notes": ["The cut isn't flat, but goes round some atoms.", "The cut breaks 6.9 Bi–O (2.16 to 2.63 Å) bonds per nm², besides 8.2 Bi–O (2.69 to 3.01 Å) contacts, for the two new faces together.", "The slab's two sides differ, so its energy and stress are their means, and any pair of numbers is in the order of the terminations.", "The slab is bare and stoichiometric. A learned potential (PET-OMat) chose its cut.", "The values leave out spin–orbit coupling.", "The remaining notes are on the crystal's structure and ground state.", "With spin–orbit coupling a gap in r²SCAN is usually too narrow, so it needn't be nearer the real one than the gap without."], "caution": "Some of these results are doubtful; see the notes after them.", "values": {"mean_surface_energy_J_per_m2": null, "ionisation_energy_eV": null, "electron_affinity_eV": null}, "structure": {"cell": {"a": 23.791, "b": 5.706, "c": 8.502, "beta": 97}, "sites": [["Bi", "4c", 0.0347, 0, 0.3156], ["Bi", "4c", 0.077, 0.4985, 0.5877], ["Bi", "4c", 0.1463, 0.4959, 0.2398], ["Bi", "4c", 0.1933, 0.9236, 0.5443], ["Bi", "4c", 0.2412, 0.4961, 0.8152], ["Se", "2a", 0, 0.4875, 0], ["Se", "4c", 0.1304, 0.9728, 0.9177], ["O", "2b", 0, 0.2064, 0.5], ["O", "2b", 0, 0.7231, 0.5], ["O", "4c", 0.0201, 0.3278, 0.8553], ["O", "4c", 0.0526, 0.6543, 0.079], ["O", "4c", 0.0798, 0.9031, 0.7759], ["O", "4c", 0.1007, 0.274, 0.3942], ["O", "4c", 0.1077, 0.7578, 0.4154], ["O", "4c", 0.1127, 0.0972, 0.0794], ["O", "4c", 0.1686, 0.7366, 0.9735], ["O", "4c", 0.1739, 0.1518, 0.8371], ["O", "4c", 0.1771, 0.5726, 0.6336], ["O", "4c", 0.2207, 0.7593, 0.3395], ["O", "4c", 0.2235, 0.2758, 0.3129]], "relaxed_in": "r²SCAN", "starting_structure": "a guess, made by putting other elements into another crystal's structure, and relaxing or resizing it with learned potentials", "slab": {"atoms": 185, "thickness_A": 19.7, "surface_cell": {"a": 10.24, "b": 14.66, "gamma": 75.9}}}, "ground_state": {"method": "r²SCAN", "program": "dft", "energy_above_hull_meV_per_atom": 0, "magnetic_order": "none"}, "notes_on_the_results": {"notes": ["As cut, the slab has an electric field inside, from a polar cut or from charge that passes between its sides, and it wasn't relaxed. Another termination of this face needn't have one. Such a field tilts a slab's levels, and makes its energy depend on its thickness. So its figures are unreliable, and none is given as a value.", "The remaining notes are on the crystal's structure and ground state.", "The ground state's band edges weren't searched for again with spin–orbit coupling, so its gap with that may be too wide.", "Without spin–orbit coupling, a wide gap in r²SCAN of an oxide of Bi is typically within about 10% of the measured edge of absorption."], "on_the_method": {"known_error": "None applies, since it gives no value."}}, "run_times": {"this_property": ["The learned potential PET-OMat, first guess at the structure, which DFT may not use (37 atoms): 12 s on 4 vCPUs (AMD EPYC).", "The learned potential PET-OMat, screening and relaxations of candidate slabs, 6 runs: from 2.2 min (at most 128 atoms, 1 face) to 13 min (at most 128 atoms, 13 faces) on 16 vCPUs (AMD EPYC), summing to 31 min.", "r²SCAN single point, 22 runs: from 12 s (37 atoms, 12 k-points, cell with vacuum) to 7.2 min (111 atoms, 40 k-points, cell with vacuum) on 16 vCPUs (AMD EPYC), summing to 51 min.", "r²SCAN relaxation in a fixed cell, 5 runs (cell with vacuum): from 35 s (37 atoms, 6 k-points, 9 steps) to 7.7 min (111 atoms, 21 k-points, 9 steps) on 16 vCPUs, summing to 14 min.", "r²SCAN single point with band energies, 2 runs (cell with vacuum): 2.2 min (74 atoms, 12 k-points, bands at 29 k-points) and 8.4 min (111 atoms, 40 k-points, bands at 22 k-points) on 16 vCPUs (AMD EPYC).", "r²SCAN single point with band energies, 2 runs (37 atoms, 15 k-points, bands at 1 k-point): 34 s each on 4 vCPUs (Intel Xeon).", "HSE06 single point with band energies (37 atoms, 15 k-points, bands at 6 k-points): 66 s on 16 vCPUs (AMD EPYC).", "HSE06 single point, 2 runs (cell with vacuum): 1.9 min (37 atoms, 6 k-points) and 12 min (74 atoms, 8 k-points) on 16 vCPUs.", "Together these used 32 vCPU-hours.", "These runs were for 6 cuts of its faces together."]}}